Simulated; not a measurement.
{"title": "Diffusion of In through TaSi₂, as an interstitial", "series": ["Guests in TaSi₂, between the sites", "In in silicides, between the sites"], "method": "Plane-wave PAW DFT in our DFT code, in a neutral periodic cell of the ideal crystal, of fixed size, at 0 K, with no zero-point energy or spin–orbit coupling. The learned potential PET-OMat-S 1.0 proposed starting structures, and gives none of the values. r²SCAN relaxed them with quicker settings: a 2×2×2 k-mesh, a smearing of 0.2 eV, coarser grids, larger cores for a host's late metals, and plane waves that fade out around 390 eV. r²SCAN's energies are single points at those structures, on a 5×5×5 mesh (interpolated from a coarser one) with that cutoff at 390 eV and a search for lower electronic and magnetic states, and are extrapolated from a smearing of 0.1 eV to none. PBEsol, RPBE and optB86b-vdW gave single points on the coarse mesh, with spin only where r²SCAN has moments and with those structures stretched to each one's own lattice, and take r²SCAN's correction for the mesh. Tantalum has 13 valence electrons.", "search": "Since a low form had been set aside, a wider search let a displaced atom go about 6.2 Å from the guest, in place of 4.7. That one is kept. In it the potential found 21 forms and tried 104 paths between them. Over all the searches, r²SCAN made 52 relaxations, screened the saddles that could matter by single points, and made 35 climbing-image elastic bands, from bent starts. No saddle's vibrations were calculated. The search lets the guest push out a host atom that stays near, but adds no other defect to the ideal crystal. This is diffusion through the perfect lattice, while in a real film grain boundaries are often much faster.", "definitions": "The migration barrier is the highest saddle of the lowest path found on which the guest can travel without end, over the defect's lowest form. The highest saddle over the guest's own element is the solution energy plus the barrier. The guest comes from body-centred tetragonal In. A relaxation volume is by how much the defect would swell the crystal at a fixed shape (which the bulk modulus also assumes), and directions are on the conventional cell's three axes.", "known_errors": "Interstitials' barriers in compounds haven't been checked against measurements. In tests, a final mesh 1.6 times as dense moved 9 barriers by 0.01 eV on average (0.4% of their size, and 0.03 eV at most), and 21 vacancies' formation energies by 0.03 eV on average (1.4% of their size, and 0.13 eV at most). Cells of twice the size moved 14 barriers by 0.09 eV on average (3.0% of their size, and 0.39 eV at most), and 12 vacancies' formation energies by 0.07 eV on average (2.3% of their size, and 0.29 eV at most). VASP in our DFT code's place moved 7 barriers by 0.01 eV on average (0.3% of their size, and 0.02 eV at most), and 4 vacancies' formation energies by 0.01 eV on average (0.3% of their size, and 0.02 eV at most). The search can miss a lower path or form. Of 53 routes that a test searched again, twice as hard and with other potentials, 4 ended with a saddle or a resting form over 0.1 eV lower, and 2 with one that much higher, by up to 23% of the barrier. ", "host": {"name": "TaSi₂", "structure": "CrSi₂ type", "space_group": "P6_222 (180)", "r²SCAN lattice constants, Å": [4.777, 4.777, 6.556], "r²SCAN bulk modulus, GPa": 196, "supercell": "162 sites, at least 13.11 Å from their images", "formation energy, eV per atom": {"r²SCAN": -0.46, "PBEsol": -0.58, "RPBE": -0.44, "optB86b-vdW": -0.45}, "r²SCAN mean Bader charges, e": {"Ta": 0.94, "Si": -0.47}, "r²SCAN chemical potentials, in eV from the pure elements'": {"Ta-rich": {"Ta": 0.0, "Si": -0.69}, "Si-rich": {"Ta": -1.38, "Si": 0.0}}}, "values": {"migration barrier, eV": {"r²SCAN": 2.09, "PBEsol": 1.95, "RPBE": 1.93, "optB86b-vdW": 1.93}, "solution energy, eV": {"r²SCAN": 5.75, "PBEsol": 5.77, "RPBE": 5.76, "optB86b-vdW": 5.62}, "highest saddle over the guest's own element, eV": {"r²SCAN": 7.85, "PBEsol": 7.72, "RPBE": 7.69, "optB86b-vdW": 7.55}, "directions": "That barrier is for travel along [0 0 1] or any equivalent.", "migration barrier in all three dimensions, eV": {"r²SCAN": 2.38, "PBEsol": 2.22, "RPBE": 2.22, "optB86b-vdW": 2.21}, "agreement": "r²SCAN, PBEsol, RPBE and optB86b-vdW put the migration barrier from 1.93 to 2.09 eV, a spread of 8% of r²SCAN's value."}, "rates": {"about": "Each is log₁₀ of a rate in s⁻¹, as ν exp(−E/kT) with that functional's energy. ν is 3.9 THz, the frequency in a sine-shaped well of the limiting hop's r²SCAN height, length and mass. That leaves out the entropy and the number of equivalent hops, which can add two or more decades, and an error of 0.1 eV is 0.75 decades at 400 °C.", "one interstitial's passages over the highest saddle": {"100 °C": {"r²SCAN": -15.7, "PBEsol": -13.7, "RPBE": -13.5, "optB86b-vdW": -13.5}, "400 °C": {"r²SCAN": -3.1, "PBEsol": -2.0, "RPBE": -1.8, "optB86b-vdW": -1.9}, "800 °C": {"r²SCAN": 2.8, "PBEsol": 3.4, "RPBE": 3.5, "optB86b-vdW": 3.5}}}, "the lowest form, in r²SCAN": {"form": "The guest is on a site of Si, 0.12 Å from its centre. An atom of Si (3.7 Å from the guest) lies off the sites, 2.22 Å from an atom of Si.", "guest's nearest atoms' distances, Å": {"Si": [2.64, 2.68, 2.78, 2.84, 2.91, 3.2, 3.21, 3.29, 3.31], "Ta": [2.72, 2.73, 2.85, 2.87, 2.88]}, "guest's moment, μB": 0.0, "relaxation volume, Å³": 27.1, "atoms around the guest (x y z from it, Å)": "Si 1.15 0.80 2.24; Si -1.22 0.79 -2.25; Ta 1.18 -0.66 -2.36; Ta -1.36 -0.65 2.28; Si -0.05 2.78 -0.02; Si -2.46 -1.43 0.00; Ta 2.41 1.52 -0.02; Ta -0.08 -2.86 -0.04; Ta -2.48 1.46 -0.03; Si 2.72 -0.96 -0.38; Si -1.18 2.06 2.15; Si 1.07 2.07 -2.20; Si -1.30 -2.06 -2.20; Si 0.68 -2.11 2.45"}, "the highest saddle, in r²SCAN": {"on a hop in which": "an atom of Si moves 2.18 Å, an atom of Si moves 1.74 Å and the guest moves 1.73 Å", "guest's nearest atoms' distances, Å": {"Si": [2.37, 2.39, 2.43, 2.49], "Ta": [2.62, 2.65, 2.84, 3.08]}, "guest's Bader charge, e": -0.29, "guest's Bader volume, Å³": 16.4, "guest's moment, μB": 0.0, "relaxation volume, Å³": 29.2, "atoms around the guest (x y z from it, Å)": "Si 1.66 -0.04 -1.70; Si -1.06 1.47 1.56; Si 0.00 -2.18 1.08; Si -1.63 -1.19 -1.46; Ta 2.38 -0.60 0.94; Ta -1.53 1.67 -1.37; Ta -2.63 -0.52 0.92; Ta 1.04 -2.58 -1.33; Si 2.19 2.28 0.88; Si 1.04 2.94 -1.29; Si 1.00 -1.14 3.08"}, "path": {"about": "Energies here are r²SCAN's with the quicker settings, over form A, which is the lowest with the final ones. These hops can be repeated without end, and each round advances the guest by 2.19 Å along [0 0 1] on average.", "forms": {"A": {"energy, eV": 0.0, "form": "The guest is on a site of Si, 0.12 Å from its centre. An atom of Si (3.7 Å from the guest) lies off the sites, 2.22 Å from an atom of Si."}, "B": {"energy, eV": 0.49, "form": "The guest is on a site of Si, 0.04 Å from its centre. Empty or shared site: Si (2.6 Å from the guest). An atom of Si (3.2 Å from the guest) lies off the sites, 2.21 Å from an atom of Si. An atom of Si (3.3 Å from the guest) lies off the sites, 2.21 Å from an atom of Si."}, "C": {"energy, eV": 0.31, "form": "The guest is on a site of Si, 0.04 Å from its centre. An atom of Si (3.6 Å from the guest) lies off the sites, 2.21 Å from an atom of Si."}, "D": {"energy, eV": 1.92, "form": "The guest lies off the sites, 1.7 Å from the nearest. Empty or shared sites: Si (1.7 Å from the guest), Si (1.7 Å from the guest), Si (1.7 Å from the guest), Si (1.7 Å from the guest). An atom of Si lies off the sites, 2.36 Å from the guest. An atom of Si lies off the sites, 2.36 Å from the guest. An atom of Si lies off the sites, 2.36 Å from the guest. An atom of Si lies off the sites, 2.36 Å from the guest."}}, "hops": [{"from": "B", "to": "C", "in which": "an atom of Si moves 1.5 Å, an atom of Si moves 1.44 Å and an atom of Si moves 1.04 Å", "top, eV": 0.7}, {"from": "C", "to": "D", "in which": "an atom of Si moves 2.18 Å, an atom of Si moves 1.74 Å and the guest moves 1.73 Å", "top, eV": 2.1}, {"from": "D", "to": "C", "in which": "an atom of Si moves 2.18 Å, an atom of Si moves 1.74 Å and the guest moves 1.73 Å", "top, eV": 2.1}, {"from": "C", "to": "B", "in which": "an atom of Si moves 1.5 Å, an atom of Si moves 1.44 Å and an atom of Si moves 1.04 Å", "top, eV": 0.7}]}, "run_times": ["r²SCAN relaxation of the perfect supercell, in our DFT code (162 atoms): 145 s on 16 vCPUs (AMD EPYC).", "r²SCAN single points at the full cutoff, on the fine mesh with a search for lower electronic states, and on the coarse mesh, in our DFT code, 5 runs (162 to 163 atoms): 337 to 571 s each on 32 vCPUs (AMD EPYC, Intel Xeon).", "single points in PBEsol, RPBE, optB86b-vdW, in our DFT code, 2 runs (162 to 163 atoms): 196 to 1,059 s each on 8 vCPUs (AMD EPYC, AMD EPYC 9755).", "relaxations of a reference crystal or molecule in each functional, in our DFT code, 8 runs (1 to 9 atoms): 5 to 43 s each on 8 vCPUs (AMD EPYC).", "a search for forms and paths with the learned potential PET-OMat-S 1.0, which only proposes structures, 2 runs (163 atoms): 1,360 to 1,727 s each on 8 vCPUs (AMD EPYC, Intel Xeon).", "a stretch of the search for the lowest path, which is many r²SCAN relaxations and elastic bands, in our DFT code, 13 runs (163 atoms): 931 to 3,725 s each on 16 vCPUs (AMD EPYC, Intel Xeon)."]}